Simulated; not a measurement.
{"formula": "LiCa2Rh3", "space_group": "R-3m", "property": "magnetic ground state among collinear orders", "method": {"name": "r²SCAN", "program": "dft", "known_error": "On metals with no moment on V to Ni or in an f shell in our tests, it told rightly whether a magnet has a net moment or is an antiferromagnet in 4 of 7, gave moments to 7 of 18 that have no magnetic order, and made weak magnets' moments several times too large. Its competing phases and elements may have used any of our builds. Put on one zero, their energies agreed within 0.13 meV per atom in nine of ten, but about one magnetic run in fifty ended in another state."}, "notes": ["The moments are spins alone, and a site's is that within a sphere whose radius is about 0.4 of its atom's shortest bond.", "r²SCAN can give a metal moments that are too large, or that the real one lacks, and can choose the wrong order."], "caution": "Some of these results are doubtful; see the notes after them.", "structure": {"cell": {"a": 5.329, "c": 13.076}, "sites": [["Li", "3a", 0, 0, 0], ["Ca", "6c", 0, 0, 0.3805], ["Rh", "9d", 0.5, 0, 0.5]], "relaxed_in": "r²SCAN", "starting_structure": "a guess, made by putting other elements into another crystal's structure, and relaxing or resizing it with learned potentials"}, "values": {"magnetic_order": "ferromagnetic", "kind_of_order_is_decided_in_this_method": false, "net_moment_μB_per_formula_unit": 1.12, "magnetisation_T": 0.12, "site_moments_μB": {"Ca": -0.03, "Rh": 0.44}, "spin_polarisation_at_fermi_level_percent": -50, "list_of_orders": [{"order": "parallel spins (0.6 μB on Rh)", "energy_meV_per_magnetic_atom": 0}, {"order": "spins opposed in half of the Rh–Rh pairs at 4.62 Å", "energy_meV_per_magnetic_atom": 1.8}, {"order": "spins opposed in all of the Rh–Rh pairs at 4.62 Å (0.3 μB on only 2/3 of the Rh)", "energy_meV_per_magnetic_atom": 16.3}, {"order": "spins opposed in half of the Rh–Rh pairs at 4.62 Å (0.3 μB on only 2/3 of the Rh)", "energy_meV_per_magnetic_atom": 24}]}, "ground_state": {"method": "r²SCAN", "program": "dft", "energy_above_hull_meV_per_atom": 0}, "notes_on_the_results": {"notes": ["By their coarse meshes of k-points, the list's energies can be several meV off.", "The polarisation is averaged over about 0.1 eV, and is negative since it favours the minority spin.", "The magnetic order is undecided, since the lowest states are too close to rank with confidence. One of them has opposed spins and no net moment, and the values are for another.", "This is the lowest state found from ten collinear starts. The list's distances and energies, per Rh, are from rougher runs with fewer k-points, on the structure relaxed from parallel spins. With the two compared states relaxed and with the full k-points, the best other state lies 1.8 meV per Rh higher. The list leaves out further states, from +24 up.", "The ground state leaves out spin–orbit coupling, which is strong on Rh, and can change or remove the moments, and with them the order and any gap."]}}